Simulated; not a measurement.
{"formula": "Mg2CrRh3", "space_group": "Cmmm", "property": "plasma frequency and Fermi velocity", "method": {"name": "r²SCAN", "program": "The DFT code and BoltzTraP2 26.3.1", "known_error": "In our tests on 28 metals, its plasma frequencies missed the measured ones by 13% in the median and were mostly too high, most of all in the magnets Fe and FeSn, at 1.7 and 2.6 times the measured."}, "notes": ["BoltzTraP2 interpolated the bands from 3682 irreducible k-points. The sums over the Fermi surface are at 300 K, without spin–orbit coupling, averaged over magnetic domains. The plasma frequency is Drude's, unscreened. All electrons are taken to have one mean free path λ, which isn't calculated. Correlations that make electrons heavier are left out.", "These are the figures of the magnetic order that is given, and can change much with that order.", "The remaining notes are on the crystal's structure and ground state.", "r²SCAN can give a metal moments that are too large, or that the real one lacks, and can choose the wrong order."], "caution": "The crystal's structure or ground state is in some doubt; see the notes after the results.", "values": {"plasma_frequency_eV": 3.78, "rms_fermi_velocity_1e5_m_per_s": 4.72, "resistivity_times_mean_free_path_1e-16_ohm_m2": 17.1, "lowest_plasma_frequency_eV": 3.59, "highest_plasma_frequency_eV": 3.9, "resistivity_times_mean_free_path_along_best_axis_1e-16_ohm_m2": 16.0, "resistivity_times_mean_free_path_along_worst_axis_1e-16_ohm_m2": 19.1}, "structure": {"cell": {"a": 4.309, "b": 12.921, "c": 6.151}, "sites": [["Mg", "2a", 0, 0, 0], ["Mg", "2d", 0, 0, 0.5], ["Mg", "4i", 0, 0.3332, 0], ["Cr", "4j", 0, 0.3357, 0.5], ["Rh", "4l", 0, 0.5, 0.258], ["Rh", "8n", 0, 0.17, 0.2633]], "relaxed_in": "r²SCAN", "starting_structure": "a guess, made by putting other elements into another crystal's structure, and relaxing or resizing it with learned potentials"}, "ground_state": {"method": "r²SCAN", "program": "dft", "energy_above_hull_meV_per_atom": 0, "magnetic_order": "antiferromagnetic"}, "notes_on_the_results": {"notes": ["The plasma frequency is 3.90 eV along a, 3.86 along b and 3.59 along c, with a root mean square of 3.78. On their own k-mesh, these sums have 0.35 states per eV and atom at the Fermi level.", "The resistivity times λ is 16.0 × 10⁻¹⁶ Ω m² along a, 16.5 along b and 19.1 along c, with a harmonic mean of 17.1.", "The remaining notes are on the crystal's structure and ground state.", "In its magnetic order, a distortion shifts atoms by up to 0.01 Å, which is averaged out in the structure that is given."]}, "run_times": {"this_property": ["r²SCAN single point with band energies, 30 runs (24 atoms, 270 k-points, spin-polarised): from 49 s (bands at 76 k-points) to 5.0 min (bands at 284 k-points) on 16 vCPUs, summing to 85 min.", "BoltzTraP2, band interpolation and Boltzmann transport, 4 runs (24 atoms, 22 bands): from 4 s (76 irreducible k-points) to 12 s (1,370 irreducible k-points) on 4 vCPUs (Intel Xeon), summing to 25 s.", "BoltzTraP2, band interpolation and Boltzmann transport (24 atoms, 22 bands, 3,682 irreducible k-points): 40 s on 32 vCPUs (Intel Xeon).", "Together these used 23 vCPU-hours."]}}